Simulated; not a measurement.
{"formula": "Sc6Pt13In4", "space_group": "Im-3m", "property": "plasma frequency and Fermi velocity", "method": {"name": "r²SCAN", "program": "The DFT code and BoltzTraP2 26.3.1", "known_error": "In our tests on 28 metals, its plasma frequencies missed the measured ones by 13% in the median and were mostly too high, most of all in the magnets Fe and FeSn, at 1.7 and 2.6 times the measured."}, "notes": ["BoltzTraP2 interpolated the bands from 145 irreducible k-points. The sums over the Fermi surface are at 300 K, without spin–orbit coupling. The plasma frequency is Drude's, unscreened. All electrons are taken to have one mean free path λ, which isn't calculated. Correlations that make electrons heavier are left out."], "structure": {"cell": {"a": 9.46}, "sites": [["Sc", "12e", 0.2949, 0, 0], ["Pt", "2a", 0, 0, 0], ["Pt", "24h", 0, 0.3469, 0.3469], ["In", "8c", 0.25, 0.25, 0.25]], "relaxed_in": "r²SCAN", "starting_structure": "a guess, made by putting other elements into a known structure and scaling its cell"}, "values": {"plasma_frequency_eV": 2.69, "rms_fermi_velocity_1e5_m_per_s": 3.05, "resistivity_times_mean_free_path_1e-16_ohm_m2": 23.7}, "ground_state": {"method": "r²SCAN", "program": "dft", "energy_above_hull_meV_per_atom": 134, "magnetic_order": "none"}, "notes_on_the_results": {"notes": ["On their own k-mesh, these sums have 0.55 states per eV and atom at the Fermi level."]}, "run_times": {"this_property": ["r²SCAN single point with band energies, 7 runs (23 atoms, 5×5×5 k-mesh): from 6 s (bands at 16 k-points) to 2.0 min (bands at 320 k-points) on 16 vCPUs, summing to 6.8 min.", "BoltzTraP2, band interpolation and Boltzmann transport, 4 runs (23 atoms): from 3 s (11 bands, 16 irreducible k-points) to 4 s (10 bands, 56 irreducible k-points) on 4 vCPUs (AMD EPYC), summing to 14 s.", "Together these used 1.8 vCPU-hours."]}}